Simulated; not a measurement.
{"material": "perovskite SrTiO₃ with 1 La for Sr and 1 Ga for Ti in 8 formula units, with its cations in a quasi-random order, stress-free", "wanted": "its energy against competing phases", "series": ["perovskite SrTiO₃ with 1 La for Sr and 1 M for Ti in 8 formula units, with its cations in a quasi-random order, stress-free: M changes", "perovskite SrTiO₃ with 1 La for Sr in 8 formula units, made neutral, with its cations in a quasi-random order, stress-free: what makes it neutral changes", "perovskite SrTiO₃ with n times 1 La for Sr and 1 Ga for Ti, with its cations in a quasi-random order, stress-free: the share changes", "perovskite ATiO₃ with 1 La for A and 1 Ga for Ti in 8 formula units, with its cations in a quasi-random order, stress-free: A changes"], "method": "Plane-wave PAW DFT in VASP 6.6.1 (a patched build, r10), at 0 K and without spin, in a neutral periodic cell, Sr₇LaTi₇GaO₂₄. It has a cutoff of 600 eV, mostly the GW potentials, a correction for Pulay stress, and 8 k-points, moved a quarter of a step off Γ. Its cations' order is the one in that cell whose pair correlations are nearest to a random alloy's. The learned potential PET-MAD searched for distortions from 34 shaken starts, and PBEsol relaxed its lowest 2 minima and went on from the lowest. Each functional relaxed the atoms and the lattice itself, and went on downhill wherever a vibration at Γ was unstable, alone or with a strain, whose stiffness was taken from the learned potential. So only distortions with this cell's period were tried. Each other phase has its own search and relaxations, in a cell and on a k-mesh of its own. HSE06's energies are for the r²SCAN+rVV10 structures, as PBEsol's on a fine k-mesh plus the hybrid's change from it on a coarse one.", "definitions": "A formula unit is that of the undoped host, SrTiO₃, with its share of any added or missing atoms. Energies have no zero-point or thermal part, and no surfaces. A cell's framework is the bonds of the cations on Ti's sites, up to 1.3 times each one's mean length. The cell counts as its phase while it keeps most of the ideal framework's bonds, gains few others, and keeps roughly its shape, so it may be tilted, distorted, or rebuilt around a dopant. Coordinations are Hoppe's effective ones. Other compounds of these elements, which weren't tried, may lie lower.", "known_errors": ["These energies have no check against measurements for such oxides.", "In four cases, finer k-meshes moved these energies by up to 1.5 meV per formula unit (6% of that difference), and HSE06's by up to 4 meV (1% of that one).", "A doped cell is one arrangement, and not an average over them. So the arrangement, and the cell's shape, can decide the sign of a change, and of a trend with the share.", "The learned potential slightly favours polar forms. Of the first 135 cells that were searched again from another seed, two ended lower, by 1 and 4 meV per formula unit. "], "a_formula_unit_could_split_into": {"perovskite SrTiO₃": 0.875, "perovskite LaGaO₃": 0.125}, "its energy over the compounds into which it could split, in meV per formula unit": {"r²SCAN+rVV10": 3.3, "PBEsol": 1.5, "LDA": -2.5, "HSE06": 7.4, "methods_agree_on_the_sign": "no"}, "each_phase_in_r²SCAN+rVV10": {"perovskite": {"space_group": "P1", "a_b_c_A": [3.886, 3.896, 3.9], "volume_per_formula_unit_A3": 59.04, "mean_bond_A_and_coordination": {"Sr": [2.732, 11.3], "La": [2.671, 11.0], "Ti": [1.949, 6.0], "Ga": [1.977, 6.0]}, "framework's_bonds": {"ideal": 48, "lost": 0, "new": 0}, "largest_shift_from_an_ideal_site_A": 0.29, "HSE06_gap_eV": 3.54}, "perovskite SrTiO₃": {"space_group": "Cc", "a_b_c_A": [3.899, 3.899, 3.894], "volume_per_formula_unit_A3": 59.2, "mean_bond_A_and_coordination": {"Sr": [2.743, 11.7], "Ti": [1.949, 5.9]}, "framework's_bonds": {"ideal": 24, "lost": 0, "new": 0}, "largest_shift_from_an_ideal_site_A": 0.13, "HSE06_gap_eV": 3.49}, "perovskite LaGaO₃": {"space_group": "Pnma", "a_b_c_A": [3.891, 3.891, 3.883], "volume_per_formula_unit_A3": 58.8, "mean_bond_A_and_coordination": {"La": [2.592, 8.6], "Ga": [1.977, 6.0]}, "framework's_bonds": {"ideal": 24, "lost": 0, "new": 0}, "largest_shift_from_an_ideal_site_A": 0.39, "HSE06_gap_eV": 5.5}}, "run_times": ["a search with the learned potential PET-MAD, 3 runs (20 to 40 atoms): 95 to 355 s each on 16 vCPUs (AMD EPYC).", "PBEsol relaxation in VASP, 4 runs (40 atoms): 372 to 1,243 s each on 32 vCPUs (AMD EPYC, Intel Xeon).", "PBEsol forces on displaced atoms in VASP, 13 runs (40 atoms): 1,823 to 2,730 s each on 32 vCPUs (AMD EPYC, Intel Xeon).", "r²SCAN+rVV10 relaxation in VASP, 4 runs (40 atoms): 1,262 to 1,482 s each on 32 vCPUs (AMD EPYC, Intel Xeon).", "PBEsol permittivity and Born charges by perturbation theory in VASP, 2 runs (40 atoms): 2,148 to 2,895 s each on 32 vCPUs (AMD EPYC).", "r²SCAN+rVV10 forces on displaced atoms in VASP, 7 runs (40 atoms): 1,120 to 3,010 s each on 32 vCPUs (AMD EPYC, Intel Xeon).", "r²SCAN+rVV10 forces on a crystal that slides across the grid in VASP, 4 runs (20 to 40 atoms): 327 to 2,696 s each on 16 vCPUs (AMD EPYC, Intel Xeon).", "r²SCAN+rVV10 relaxation under constant forces in VASP, 7 runs (40 atoms): 863 to 1,731 s each on 32 vCPUs (AMD EPYC, Intel Xeon).", "r²SCAN+rVV10 levels on a fine mesh in VASP (40 atoms): 1,000 s on 32 vCPUs (AMD EPYC).", "PBEsol relaxation under constant forces in VASP, 3 runs (40 atoms): 365 to 1,250 s each on 32 vCPUs (AMD EPYC, Intel Xeon).", "PBEsol levels on a fine mesh in VASP, 2 runs (40 atoms): 939 to 959 s each on 32 vCPUs (AMD EPYC).", "LDA relaxation in VASP (40 atoms): 1,024 s on 32 vCPUs (AMD EPYC).", "LDA forces on displaced atoms in VASP, 4 runs (40 atoms): 1,195 to 1,922 s each on 32 vCPUs (AMD EPYC).", "LDA permittivity and Born charges by perturbation theory in VASP (40 atoms): 2,707 s on 32 vCPUs (Intel Xeon).", "LDA relaxation under constant forces in VASP, 2 runs (40 atoms): 658 to 870 s each on 32 vCPUs (AMD EPYC, Intel Xeon).", "LDA levels on a fine mesh in VASP (40 atoms): 630 s on 32 vCPUs (AMD EPYC).", "HSE06 single point in VASP, 3 runs (20 to 40 atoms): 371 to 1,189 s each on 32 vCPUs (AMD EPYC).", "dielectric-dependent hybrid single point in VASP (40 atoms): 1,037 s on 32 vCPUs (AMD EPYC).", "PBEsol relaxation in VASP, 5 runs (20 atoms): 125 to 456 s each on 16 vCPUs (AMD EPYC).", "PBEsol forces on displaced atoms in VASP, 4 runs (20 atoms): 699 to 1,289 s each on 16 vCPUs (AMD EPYC).", "r²SCAN+rVV10 relaxation in VASP, 3 runs (20 atoms): 293 to 1,291 s each on 16 vCPUs (AMD EPYC).", "PBEsol permittivity and Born charges by perturbation theory in VASP, 2 runs (20 atoms): 640 to 1,308 s each on 16 vCPUs (AMD EPYC).", "r²SCAN+rVV10 forces on displaced atoms in VASP, 6 runs (20 atoms): 593 to 1,835 s each on 16 vCPUs (AMD EPYC).", "LDA relaxation in VASP, 2 runs (20 atoms): 128 to 856 s each on 16 vCPUs (AMD EPYC).", "LDA forces on displaced atoms in VASP, 4 runs (20 atoms): 135 to 422 s each on 16 vCPUs (AMD EPYC, Intel Xeon).", "PBEsol levels on a fine mesh in VASP, 2 runs (20 atoms): 176 to 323 s each on 16 vCPUs (AMD EPYC)."]}